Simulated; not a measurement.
{"property": "energy of a planar fault in a random alloy", "host": "Cu", "host_structure": "fcc", "alloy": "Cu(1−x)Zn(x) at x = 0.167", "fault": "midpoint of the slip by 1/6[1 1 -2] on (1 1 1)", "series": ["The midpoint of the slip by 1/6[1 1 -2] on (1 1 1) in fcc Cu(1−x)Zn(x)"], "definition": "The energy is the excess over the same cell before it slips, for each unit of area. The midpoint lies at or near the top of the slip's barrier. It's the mean over six planes, each slipped in turn, with no atoms changing places, and so with no segregation. The alloy is taken as random, in the host's structure, and needn't be stable so.", "method": "r²SCAN, with plane waves and PAW, in a leaning periodic cell of 72 atoms with no vacuum, and one fault in its 13 Å. The cell is a special quasirandom one of our own making, with as many guests in each plane, annealed so that their pairs, and the changes in those on slipping, are near a random alloy's. Its volume and atoms were relaxed. After each slip the atoms and the cell's height relaxed again, with each atomic plane's centre held sideways. The plane waves faded out smoothly about a cutoff of 450 eV, with Gaussian smearing of 0.2 eV, and energies are taken to zero width. It was relaxed on 3×3×2 k-points, and its energy is on 6×6×4. The DFT code's search for lower electronic states ran on each final structure, on the coarser mesh, and included magnetic ones. PBEsol and RPBE repeated every slip as single points on r²SCAN's structures, at 360 and 360 eV. The structures were scaled by 0.997 for PBEsol and 1.027 for RPBE, which brings the pure host to that functional's own volume. There is no spin–orbit coupling, and no vibration or temperature. r²SCAN took 3 such cells, from different seeds, and the energy is their mean. The other methods took the first alone, and add r²SCAN's change from that to the mean. The details below are the first's.", "known_errors": "The energy of slip hasn't been checked against measurements. Denser k-meshes moved three metallic alloys' energies by about 2 mJ/m² or less, which is up to a third of a small one. Six pure metals in this short cell were within 3 mJ/m² of their own records, which is 16% for Ag. Dilute cells from different seeds can be alike, and then understate the error. ", "fault_energy_mJ_per_m2": {"r2SCAN": 154, "PBEsol": 156, "RPBE": 127}, "agreement": "The methods agree on the sign. They span 29, or 20% of their mean size.", "by_cell_r2SCAN_mJ_per_m2": [154, 153, 155], "by_slip_mJ_per_m2": {"r2SCAN": [153, 157, 149, 159, 156, 149], "PBEsol": [155, 160, 151, 161, 158, 152], "RPBE": [126, 130, 123, 131, 129, 123]}, "standard_deviation_of_single_slips_r2SCAN_mJ_per_m2": 4.2, "at_the_fault_r2SCAN": {"on_the_coarser_mesh_mJ_per_m2": 150, "expansion_along_the_normal_ang": 0.06, "bonds_across_a_plane": {"Cu–Cu": {"count": 17.0, "mean_ang": 2.498}, "Cu–Zn": {"count": 7.2, "mean_ang": 2.531}, "Zn–Zn": {"count": 0.7, "mean_ang": 2.545}}}, "before_the_slip_r2SCAN": {"a_ang": 3.61, "a_over_the_host's": 1.0095, "bonds_in_the_cell": {"Cu–Cu": {"count": 300.0, "mean_ang": 2.548}, "Cu–Zn": {"count": 120.0, "mean_ang": 2.558}, "Zn–Zn": {"count": 12.0, "mean_ang": 2.619}}, "mean_bader_charges_e": {"Cu": -0.04, "Zn": 0.2}, "cell_ang": [[7.657, -4.421, 0.0], [0.0, 8.842, 0.0], [0.0, 0.0, 12.504]], "atoms_ang": ["Cu 1.294 0.737 1.047", "Cu 2.561 2.938 1.025", "Cu 3.820 0.750 1.037", "Cu 5.088 2.941 1.060", "Cu 6.383 0.733 1.055", "Cu 0.015 7.357 1.068", "Cu 1.280 5.150 1.037", "Cu 2.540 -1.468 1.053", "Cu 3.810 5.148 1.041", "Zn 5.061 -1.464 1.005", "Zn 6.398 -3.714 1.041", "Cu 0.008 2.942 1.026", "Cu 2.566 1.457 3.123", "Cu 3.849 3.687 3.127", "Cu 5.092 1.486 3.115", "Cu 6.385 3.686 3.132", "Cu 0.009 5.905 3.118", "Cu 1.277 -0.735 3.133", "Cu 2.557 5.906 3.124", "Cu 3.805 -0.732 3.130", "Cu 5.094 -2.957 3.132", "Zn 6.351 -0.742 3.131", "Cu 0.014 1.459 3.137", "Zn 1.333 3.667 3.100", "Cu 0.010 0.012 5.210", "Cu 1.295 2.192 5.218", "Cu 2.547 0.000 5.204", "Cu 3.812 2.218 5.203", "Cu 5.080 0.014 5.204", "Zn 6.361 2.250 5.211", "Zn 0.032 4.435 5.240", "Cu 1.294 6.647 5.210", "Cu 2.576 4.432 5.219", "Cu 3.821 -2.207 5.198", "Cu 5.097 4.443 5.206", "Cu 6.381 -2.219 5.209", "Cu 1.283 0.719 7.293", "Cu 2.567 2.952 7.300", "Cu 3.798 0.746 7.272", "Cu 5.087 2.959 7.283", "Cu 6.379 0.743 7.298", "Cu 0.013 7.366 7.290", "Cu 1.295 5.169 7.315", "Cu 2.537 -1.475 7.286", "Cu 3.825 5.153 7.290", "Zn 5.067 -1.471 7.292", "Cu 6.380 -3.686 7.275", "Zn 0.038 2.923 7.340", "Cu 2.531 1.478 9.378", "Cu 3.813 3.694 9.376", "Zn 5.061 1.443 9.350", "Zn 6.393 3.726 9.351", "Cu 0.001 5.886 9.375", "Cu 1.292 -0.735 9.364", "Cu 2.559 5.887 9.364", "Cu 3.805 -0.748 9.381", "Cu 5.097 -2.940 9.383", "Cu 6.385 -0.746 9.395", "Cu 0.015 1.476 9.400", "Cu 1.285 3.692 9.403", "Cu 0.022 0.005 11.463", "Cu 1.278 2.209 11.466", "Cu 2.559 0.013 11.462", "Cu 3.808 2.212 11.464", "Cu 5.098 -0.009 11.452", "Zn 6.360 2.200 11.512", "Cu 0.003 4.402 11.468", "Zn 1.314 6.626 11.458", "Cu 2.558 4.406 11.461", "Cu 3.834 -2.220 11.439", "Cu 5.088 4.424 11.460", "Cu 6.387 -2.214 11.448"]}, "run_times": ["r²SCAN relaxation of the perfect crystal, in the DFT code (1 atoms): 12 s on 8 vCPUs (AMD EPYC).", "r²SCAN relaxation and single point of the perfect alloy, in the DFT code, 3 runs (72 atoms): 619 to 809 s each on 16 vCPUs (AMD EPYC).", "r²SCAN relaxation and single point of the alloy, slipped on one plane, in the DFT code, 18 runs (72 atoms): 457 to 592 s each on 16 vCPUs (AMD EPYC).", "PBEsol search for the perfect crystal's volume, in the DFT code (1 atoms): 4 s on 8 vCPUs (AMD EPYC).", "PBEsol single points on r²SCAN's structures, in the DFT code, 7 runs (72 atoms): 193 to 304 s each on 16 vCPUs (AMD EPYC).", "RPBE search for the perfect crystal's volume, in the DFT code (1 atoms): 6 s on 8 vCPUs (AMD EPYC).", "RPBE single points on r²SCAN's structures, in the DFT code, 7 runs (72 atoms): 167 to 197 s each on 16 vCPUs (AMD EPYC)."]}